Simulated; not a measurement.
{"material": "Cmcm YGe(010) on P4₁2₁2 SiO₂(100)", "family": "metals on semiconductors and insulators", "design": {"substrate": "SiO2 P4_12_12", "film": "YGe", "fit": 1}, "method": "One abrupt interface between two stoichiometric slabs in vacuum, at 0 K, with the film strained to the substrate. The bulk runs that line the slabs up are on that build too, but HSE06's edges are from an earlier one, and keep the places that they have there against the middle of r²SCAN+rVV10's gap. Indices are on the axes of each space group's standard setting. Each crystal was relaxed beforehand in r²SCAN+rVV10 in VASP. The learned potential PET-MAD ranked its faces and endings, and with D3 chose the arrangement, and but for magnetic metals and some other magnets set the film's thinning and inner displacements and each slab's far face, which DFT holds as they are. On earlier builds of our DFT code (PAW, 480 eV, dipole correction), r²SCAN+rVV10 first relaxed up to 6 Å on each side of the interface, and the same atoms of each slab alone, for up to three pairs of endings. The values are those of the pair with the highest work of separation less the cost of its two cuts, which is the potential's less what the bare slabs gain in DFT. Band edges are those of the unstrained bulk crystals in HSE06, plus any spin–orbit shift, lined up by the atoms' potentials in each slab's middle, and followed to the interface along any field there.", "check_against_measurements": {"summary": "The barriers were compared with published measurements on 249 pairs, whatever face was measured and with a pair's two barriers related by its measured gap, and were 0.45 eV off for electrons and 0.53 for holes (root mean square), with the largest misses on wide gaps. Their differences between two substrates under one metal beat predicting none, though for electrons only narrowly without the gaps of over 5 eV, but those between two metals on one substrate didn't: they were 0.44 eV off against 0.38, though 70% of those measured at 0.2 eV or more had the right sign. The works were compared with those of 62 pairs, mostly from liquid drops on ceramics or glass and then raised by 28% (the median by which the solid metals' calculated surface energies exceed their liquids' measured surface tensions), and were 0.76 J/m² too high on average, most of all on nitrides, SiC and diamond, and their differences were worse than predicting none (1.04 against 0.54 J/m²). The dipole is unchecked. Where two metals' barriers were calculated to differ by 0.65 eV or more, the measured difference was typically a third of that, so a ranking of metals is the calculation's, and may not hold in real contacts. The 25 electron barriers that were calculated at 0.6 eV or less, with 1.5 eV or more for holes, were 0.5 eV too low on average. About a fifth of the library was added after this comparison: most of its magnets, ordered alloys and semimetals, every crystal of over 24 atoms, and those with Pr, Nd or a noble gas. Eleven electron barriers with those metals, seven of them Cr's, were then 0.77 eV off, or 0.43 without Cr on BN, which was 2.2 eV too low. Three more were stopped unfinished.", "properties": {"electron barrier": {"bar": "missed, with an error in a change of substrate of 0.63 eV, against a bar of 0.40 and 1.31 for predicting no change", "least_change_taken_as_resolved": "0.65 eV"}, "hole barrier": {"bar": "missed, with an error in a change of substrate of 0.80 eV, against a bar of 0.40 and 1.71 for predicting no change", "least_change_taken_as_resolved": "0.8 eV"}}, "failed": {"a barrier's change between two metals on one substrate": "an error of 0.44 eV, against a bar of 0.40 and 0.38 for predicting no change", "work of separation": "an error in a change of 1.04 J/m², against a bar of 0.45 and 0.54 for predicting no change"}}, "known_limit": "Against measurements of liquid metals on crystals with a gap, this method's works of separation did worse than predicting no change. They are those of ideal, clean faces, and can be many times the measured ones, above all on diamond, SiC and nitrides.", "warnings": ["Nothing tests how far the two crystals would react in time, or whether this interface could be grown. Other faces, endings or oxygen contents can give very different values."], "caution": "Some of these results are doubtful; see the notes after them.", "substrate": {"formula": "SiO2", "space_group": "P4_12_12", "lattice_lengths_A": [4.954, 4.954, 6.855], "face": "(100)", "cells_in_the_ending": 1, "outer_planes_before_relaxing": "O, SiO at 0.5 Å, SiO at 0.8 Å, O at 1.3 Å", "on_the_relaxed_bare_face": "each element's outermost atom lies at a depth of 0.0 Å for O and 0.7 Å for Si", "hse06_gap_eV": 7.56, "r2scan_rvv10_gap_without_spin_orbit_coupling_eV": 6.27, "spin_orbit_coupling_included": false, "bare_ionisation_energy_eV": null, "bare_electron_affinity_eV": null}, "film": {"formula": "YGe", "space_group": "Cmcm", "lattice_lengths_A": [4.276, 10.685, 3.942], "face": "(010)", "cells_in_the_ending": 1, "outer_planes_before_relaxing": "Y, Ge at 0.6 Å, Ge at 2.4 Å, Y at 3.0 Å", "on_the_relaxed_bare_face": "each element's outermost atom lies at a depth of 0.0 Å for Y and 0.4 Å for Ge", "note": "The lattice lengths are the unstrained crystal's, and the bare levels the strained film's.", "bare_work_function_eV": 2.6}, "fit": "6 cells of YGe(010) on 3 of SiO₂(100), with [100] along [011], in 101.9 Å² and 216 atoms; the film is strained by +2.2% and −1.4% in the plane and +0.1% along its normal", "values": {"electron_barrier_eV": 2.71, "hole_barrier_eV": 4.85, "work_of_separation_J_per_m2": null, "shortest_distance_across_A": 2.09, "interface_dipole_eV": null}, "standard_errors": {}, "definitions": {"electron_barrier_eV": "The substrate's conduction edge less the Fermi level.", "hole_barrier_eV": "The Fermi level less the substrate's valence edge.", "work_of_separation_J_per_m2": "The energy to part the interface into two relaxed slabs, with the film still strained.", "shortest_distance_across_A": "The shortest distance between an atom of the substrate and one of the film.", "interface_dipole_eV": "How far joining raises the film's levels against the substrate's, from where a common vacuum level puts them."}, "search": ["SiO₂ ends, before relaxing and in one cell of its face, in O, SiO at 0.5 Å, SiO at 0.8 Å, O at 1.3 Å", "YGe ends, before relaxing and in one cell of its face, in Y, Ge at 0.6 Å, Ge at 2.4 Å, Y at 3.0 Å"], "other_endings": null, "bonding": "shortest distance across 2.09 Å (Y–O, the film's atom first); contacts within 1.17 times their covalent radii and 0.7 Å of both atoms' shortest: Y–O 8.8 per nm² at 2.09–2.70 Å, Ge–Si 1.0 per nm² at 2.43 Å, Y–Si 3.9 per nm² at 2.72–3.03 Å", "structure": {"cell_A": [[4.954, 6.855, 0.0], [-9.907, 6.855, 0.0], [0.0, 0.0, 48.0]], "symbols": "O Si O O Si O O Si O O Si O O Si O O Si O O Si O O Si O O Si O O Si O O Si O O Si O O Si O O Si O O Si O O Si O O Si O O Si O O Si O O Si O O Si O O Si O O Si O O Si O O Si O O Si O O Si O O Si O O Si O O Si O O Si O O Si O O Si O O Si O O Si O O Si O O Si O O Si O O Si O O Si O O Si O O Si O O Si O O Si O O Si O O Si O O Si O O Si O Y Ge Ge Y Y Ge Ge Y Y Ge Ge Y Y Ge Ge Y Y Ge Ge Y Y Ge Ge Y Y Ge Ge Y Y Ge Ge Y Y Ge Ge Y Y Ge Ge Y Y Ge Ge Y Y Ge Ge Y Y Ge Ge Y Y Ge Ge Y Y Ge Ge Y Y Ge Ge Y Y Ge Ge Y Y Ge Ge Y", "substrate_atoms": 144, "positions_from_the_learned_potential_A": [[-3.82, 10.43, 6.98], [-0.87, 6.59, 7.78], [-4.32, 13.15, 7.46], [-6.87, 5.47, 7.54], [-3.46, 11.7, 7.74], [-1.29, 8.03, 8.25], [-3.61, 11.62, 9.4], [-1.52, 8.61, 9.77], [-3.05, 9.03, 9.97], [-0.56, 9.87, 10.06], [-3.98, 10.32, 10.28], [-1.16, 7.32, 10.68], [-3.78, 10.73, 11.83], [-0.96, 6.86, 12.22], [-4.38, 13.26, 12.43], [-6.86, 5.59, 12.56], [-3.44, 12.0, 12.77], [-1.3, 8.12, 13.17], [-3.65, 11.55, 14.31], [-1.51, 8.57, 14.7], [-3.05, 9.02, 14.91], [-0.57, 9.83, 15.04], [-3.99, 10.28, 15.25], [-1.17, 7.31, 15.64], [-3.78, 10.73, 16.78], [-0.96, 6.86, 17.18], [-4.38, 13.26, 17.39], [-6.86, 5.59, 17.52], [-3.44, 12.0, 17.73], [-1.3, 8.12, 18.12], [-3.65, 11.55, 19.26], [-1.51, 8.57, 19.65], [-3.05, 9.02, 19.86], [-0.57, 9.83, 19.99], [-3.99, 10.28, 20.2], [-1.15, 7.29, 20.56], [-3.65, 10.66, 21.73], [-0.93, 6.85, 22.07], [-4.35, 13.08, 22.33], [-6.76, 5.64, 22.56], [-3.3, 11.9, 22.68], [-1.31, 8.11, 23.02], [-3.48, 11.33, 24.2], [-1.17, 8.61, 24.52], [-2.7, 8.87, 25.15], [-0.42, 10.02, 24.65], [-3.67, 10.22, 25.35], [-0.6, 7.49, 25.56], [1.14, 3.57, 6.98], [-5.82, 6.59, 7.78], [0.63, 6.29, 7.46], [3.04, 5.47, 7.54], [1.49, 4.84, 7.74], [-6.24, 8.03, 8.25], [1.34, 4.76, 9.4], [-6.47, 8.61, 9.77], [-8.0, 9.03, 9.97], [-5.52, 9.87, 10.06], [0.98, 3.47, 10.28], [-6.11, 7.32, 10.68], [1.17, 3.88, 11.83], [-5.92, 6.86, 12.22], [0.57, 6.41, 12.43], [3.05, 5.59, 12.56], [1.51, 5.14, 12.77], [-6.26, 8.12, 13.17], [1.3, 4.69, 14.31], [-6.47, 8.57, 14.7], [-8.0, 9.02, 14.91], [-5.52, 9.83, 15.04], [0.96, 3.43, 15.25], [-6.13, 7.31, 15.64], [1.17, 3.88, 16.78], [-5.92, 6.86, 17.18], [0.57, 6.41, 17.39], [3.05, 5.59, 17.52], [1.51, 5.14, 17.73], [-6.26, 8.12, 18.12], [1.3, 4.69, 19.26], [-6.47, 8.57, 19.65], [-8.0, 9.02, 19.86], [-5.52, 9.83, 19.99], [0.96, 3.43, 20.2], [-6.24, 7.31, 20.62], [1.13, 3.91, 21.77], [-5.82, 6.88, 22.1], [0.62, 6.49, 22.34], [3.03, 5.55, 22.59], [1.46, 5.17, 22.72], [-5.94, 8.13, 23.12], [1.04, 4.9, 24.33], [-6.43, 8.59, 24.58], [-7.78, 9.48, 24.4], [-5.27, 9.61, 25.26], [1.0, 3.46, 25.24], [-6.76, 7.39, 25.57], [-3.82, 3.57, 6.98], [4.09, 6.59, 7.78], [-4.32, 6.29, 7.46], [-1.91, 5.47, 7.54], [-3.46, 4.84, 7.74], [-1.29, 1.18, 8.25], [-3.61, 4.76, 9.4], [-1.52, 1.76, 9.77], [-3.05, 2.18, 9.97], [-0.56, 3.01, 10.06], [-3.98, 3.47, 10.28], [3.8, 7.32, 10.68], [-3.78, 3.88, 11.83], [3.99, 6.86, 12.22], [-4.38, 6.41, 12.43], [-1.91, 5.59, 12.56], [-3.44, 5.14, 12.77], [-1.3, 1.26, 13.17], [-3.65, 4.69, 14.31], [-1.51, 1.71, 14.7], [-3.05, 2.16, 14.91], [-0.57, 2.98, 15.04], [-3.99, 3.43, 15.25], [3.78, 7.31, 15.64], [-3.78, 3.88, 16.78], [3.99, 6.86, 17.18], [-4.38, 6.41, 17.39], [-1.91, 5.59, 17.52], [-3.44, 5.14, 17.73], [-1.3, 1.26, 18.12], [-3.65, 4.69, 19.26], [-1.51, 1.71, 19.65], [-3.05, 2.16, 19.86], [-0.57, 2.98, 19.99], [-3.99, 3.43, 20.2], [3.77, 7.28, 20.62], [-3.78, 3.91, 21.73], [4.05, 6.73, 22.11], [-4.26, 6.49, 22.0], [-1.82, 5.55, 22.4], [-3.4, 5.24, 22.54], [-1.05, 1.12, 23.12], [-3.76, 5.12, 24.11], [-1.68, 1.8, 24.39], [-2.91, 2.73, 23.99], [-0.5, 2.73, 25.11], [-3.81, 3.72, 24.97], [2.78, 7.7, 25.63], [-0.35, 6.87, 41.02], [-0.76, 9.72, 40.59], [0.89, 8.58, 38.73], [-2.0, 8.01, 38.15], [0.89, 8.58, 35.77], [-4.47, 4.58, 35.19], [-0.34, 6.86, 33.38], [-0.76, 9.72, 32.81], [-2.85, 3.45, 30.47], [-0.77, 9.75, 29.93], [0.81, 8.63, 28.31], [-2.02, 8.01, 27.38], [-2.82, 3.44, 41.02], [-3.23, 6.3, 40.59], [-1.58, 5.15, 38.73], [-4.47, 4.58, 38.15], [-1.58, 5.15, 35.77], [-2.0, 8.01, 35.19], [-2.82, 3.44, 33.38], [-3.23, 6.29, 32.81], [-0.35, 6.88, 30.43], [-3.25, 6.31, 29.86], [-1.62, 5.2, 28.15], [-4.62, 4.56, 27.54], [-3.65, 9.15, 41.02], [-4.06, 12.01, 40.59], [-2.41, 10.86, 38.73], [-5.3, 10.29, 38.15], [-2.41, 10.86, 35.77], [-7.77, 6.86, 35.19], [-3.65, 9.15, 33.38], [-4.06, 12.01, 32.81], [-6.16, 5.74, 30.46], [-4.14, 12.05, 29.82], [-2.7, 10.87, 27.67], [-5.55, 10.28, 27.52], [-6.13, 5.73, 41.02], [-6.54, 8.58, 40.59], [-4.89, 7.44, 38.73], [-7.78, 6.86, 38.15], [-4.88, 7.44, 35.77], [-5.3, 10.29, 35.19], [-6.12, 5.72, 33.38], [-6.54, 8.58, 32.81], [-3.65, 9.21, 30.38], [-6.53, 8.58, 29.9], [-4.87, 7.41, 28.21], [-7.75, 7.02, 27.37], [2.96, 4.58, 41.02], [2.55, 7.44, 40.59], [4.2, 6.29, 38.73], [1.31, 5.72, 38.15], [4.2, 6.29, 35.77], [-1.17, 2.29, 35.19], [2.96, 4.58, 33.38], [2.55, 7.44, 32.81], [0.47, 1.22, 30.37], [2.55, 7.45, 29.83], [4.22, 6.34, 28.1], [1.15, 6.39, 26.38], [0.48, 1.16, 41.02], [0.07, 4.01, 40.59], [1.72, 2.87, 38.73], [-1.17, 2.29, 38.15], [1.72, 2.87, 35.77], [1.31, 5.72, 35.19], [0.48, 1.15, 33.38], [0.07, 4.01, 32.81], [2.83, 4.59, 30.31], [-0.06, 4.04, 29.83], [1.47, 3.28, 27.64], [-1.41, 2.36, 27.32]], "relaxed_positions_A": [[-3.82, 10.43, 6.98], [-0.87, 6.59, 7.78], [-4.32, 13.15, 7.46], [-6.87, 5.47, 7.54], [-3.46, 11.7, 7.74], [-1.29, 8.03, 8.25], [-3.61, 11.62, 9.4], [-1.52, 8.61, 9.77], [-3.05, 9.03, 9.97], [-0.56, 9.87, 10.06], [-3.98, 10.32, 10.28], [-1.16, 7.32, 10.68], [-3.78, 10.73, 11.83], [-0.96, 6.86, 12.22], [-4.38, 13.26, 12.43], [-6.86, 5.59, 12.56], [-3.44, 12.0, 12.77], [-1.3, 8.12, 13.17], [-3.65, 11.55, 14.31], [-1.51, 8.57, 14.7], [-3.05, 9.02, 14.91], [-0.57, 9.83, 15.04], [-3.99, 10.28, 15.25], [-1.17, 7.31, 15.64], [-3.78, 10.73, 16.78], [-0.96, 6.86, 17.18], [-4.38, 13.26, 17.39], [-6.86, 5.59, 17.52], [-3.44, 12.0, 17.73], [-1.3, 8.12, 18.12], [-3.65, 11.55, 19.26], [-1.51, 8.57, 19.65], [-3.05, 9.02, 19.86], [-0.57, 9.83, 19.99], [-3.99, 10.28, 20.2], [-1.13, 7.28, 20.54], [-3.7, 10.66, 21.73], [-0.95, 6.82, 22.06], [-4.34, 13.1, 22.35], [-6.76, 5.56, 22.48], [-3.32, 11.89, 22.7], [-1.42, 8.02, 23.02], [-3.48, 11.31, 24.19], [-1.23, 8.63, 24.5], [-2.71, 8.92, 25.18], [-0.47, 10.03, 24.43], [-3.8, 10.21, 25.35], [-0.57, 7.58, 25.56], [1.14, 3.57, 6.98], [-5.82, 6.59, 7.78], [0.63, 6.29, 7.46], [3.04, 5.47, 7.54], [1.49, 4.84, 7.74], [-6.24, 8.03, 8.25], [1.34, 4.76, 9.4], [-6.47, 8.61, 9.77], [-8.0, 9.03, 9.97], [-5.52, 9.87, 10.06], [0.98, 3.47, 10.28], [-6.11, 7.32, 10.68], [1.17, 3.88, 11.83], [-5.92, 6.86, 12.22], [0.57, 6.41, 12.43], [3.05, 5.59, 12.56], [1.51, 5.14, 12.77], [-6.26, 8.12, 13.17], [1.3, 4.69, 14.31], [-6.47, 8.57, 14.7], [-8.0, 9.02, 14.91], [-5.52, 9.83, 15.04], [0.96, 3.43, 15.25], [-6.13, 7.31, 15.64], [1.17, 3.88, 16.78], [-5.92, 6.86, 17.18], [0.57, 6.41, 17.39], [3.05, 5.59, 17.52], [1.51, 5.14, 17.73], [-6.26, 8.12, 18.12], [1.3, 4.69, 19.26], [-6.47, 8.57, 19.65], [-8.0, 9.02, 19.86], [-5.52, 9.83, 19.99], [0.96, 3.43, 20.2], [-6.24, 7.27, 20.55], [1.13, 3.92, 21.76], [-5.84, 6.83, 22.04], [0.61, 6.47, 22.34], [3.03, 5.56, 22.56], [1.47, 5.16, 22.72], [-6.04, 8.07, 23.04], [1.09, 4.88, 24.33], [-6.5, 8.52, 24.52], [-7.88, 9.38, 24.33], [-5.35, 9.55, 25.11], [1.04, 3.44, 25.23], [-6.81, 7.3, 25.51], [-3.82, 3.57, 6.98], [4.09, 6.59, 7.78], [-4.32, 6.29, 7.46], [-1.91, 5.47, 7.54], [-3.46, 4.84, 7.74], [-1.29, 1.18, 8.25], [-3.61, 4.76, 9.4], [-1.52, 1.76, 9.77], [-3.05, 2.18, 9.97], [-0.56, 3.01, 10.06], [-3.98, 3.47, 10.28], [3.8, 7.32, 10.68], [-3.78, 3.88, 11.83], [3.99, 6.86, 12.22], [-4.38, 6.41, 12.43], [-1.91, 5.59, 12.56], [-3.44, 5.14, 12.77], [-1.3, 1.26, 13.17], [-3.65, 4.69, 14.31], [-1.51, 1.71, 14.7], [-3.05, 2.16, 14.91], [-0.57, 2.98, 15.04], [-3.99, 3.43, 15.25], [3.78, 7.31, 15.64], [-3.78, 3.88, 16.78], [3.99, 6.86, 17.18], [-4.38, 6.41, 17.39], [-1.91, 5.59, 17.52], [-3.44, 5.14, 17.73], [-1.3, 1.26, 18.12], [-3.65, 4.69, 19.26], [-1.51, 1.71, 19.65], [-3.05, 2.16, 19.86], [-0.57, 2.98, 19.99], [-3.99, 3.43, 20.2], [3.79, 7.3, 20.63], [-3.8, 3.89, 21.73], [4.05, 6.76, 22.14], [-4.27, 6.47, 21.94], [-1.83, 5.5, 22.33], [-3.41, 5.24, 22.52], [-1.1, 1.13, 23.15], [-3.78, 5.16, 24.09], [-1.69, 1.83, 24.45], [-2.91, 2.77, 24.06], [-0.5, 2.78, 25.13], [-3.94, 3.75, 24.94], [2.8, 7.75, 25.69], [-0.23, 7.01, 41.11], [-0.64, 9.86, 40.68], [1.01, 8.72, 38.81], [-1.88, 8.15, 38.23], [1.01, 8.72, 35.85], [-4.35, 4.72, 35.28], [-0.22, 7.0, 33.47], [-0.64, 9.86, 32.89], [-2.71, 3.58, 30.52], [-0.68, 9.89, 30.0], [0.9, 8.77, 28.33], [-1.95, 8.17, 27.4], [-2.7, 3.58, 41.11], [-3.11, 6.44, 40.68], [-1.46, 5.29, 38.81], [-4.35, 4.72, 38.23], [-1.46, 5.29, 35.85], [-1.88, 8.15, 35.28], [-2.7, 3.58, 33.47], [-3.11, 6.43, 32.89], [-0.24, 7.0, 30.49], [-3.13, 6.45, 29.91], [-1.51, 5.34, 28.18], [-4.42, 4.74, 27.6], [-3.53, 9.29, 41.11], [-3.94, 12.15, 40.68], [-2.29, 11.0, 38.81], [-5.18, 10.43, 38.23], [-2.29, 11.0, 35.85], [-7.65, 7.0, 35.28], [-3.53, 9.29, 33.47], [-3.94, 12.14, 32.89], [-6.03, 5.89, 30.55], [-3.98, 12.18, 29.95], [-2.32, 11.0, 28.15], [-5.33, 10.45, 27.58], [-6.01, 5.87, 41.11], [-6.42, 8.72, 40.68], [-4.77, 7.58, 38.81], [-7.66, 7.0, 38.23], [-4.77, 7.57, 35.85], [-5.18, 10.43, 35.28], [-6.0, 5.86, 33.47], [-6.42, 8.72, 32.89], [-3.55, 9.31, 30.53], [-6.4, 8.72, 29.99], [-4.74, 7.59, 28.26], [-7.61, 7.09, 27.42], [3.08, 4.72, 41.11], [2.67, 7.58, 40.68], [4.32, 6.43, 38.81], [1.43, 5.86, 38.23], [4.32, 6.43, 35.85], [-1.05, 2.43, 35.28], [3.08, 4.72, 33.47], [2.67, 7.57, 32.89], [0.58, 1.36, 30.44], [2.64, 7.59, 29.92], [4.37, 6.43, 28.2], [1.12, 6.5, 26.49], [0.6, 1.3, 41.11], [0.19, 4.15, 40.68], [1.84, 3.01, 38.81], [-1.05, 2.43, 38.23], [1.84, 3.0, 35.85], [1.43, 5.86, 35.28], [0.6, 1.29, 33.47], [0.19, 4.15, 32.89], [2.97, 4.73, 30.38], [0.07, 4.19, 29.87], [1.63, 3.33, 27.59], [-1.29, 2.41, 27.38]], "largest_force_eV_per_A": 0.049}, "notes_on_the_results": {"warnings": ["Alone, the slab of SiO₂ has states deep in its gap, as a face that isn't fully reconstructed does. Its bare levels, the dipole and the work may therefore be far from a real surface's, and so may the line-up where the crystals hardly bond.", "The joined cell has rearranged, moving an atom of Y in YGe by 1.3 Å, and another search could end elsewhere."], "why_null": "Values of bare_ionisation_energy_eV, bare_electron_affinity_eV, work_of_separation_J_per_m2, interface_dipole_eV and other_endings that aren't known to be sound are left out."}, "run_times": ["structure search with the learned potential PET-MAD and D3 (216 atoms): 484 s on 16 vCPUs (Intel Xeon).", "r²SCAN+rVV10 potentials and edges of a bulk crystal in our DFT code (12 atoms): 4 s on 16 vCPUs (AMD EPYC).", "HSE06 band edges of a bulk crystal in our DFT code (12 atoms): 8 s on 16 vCPUs (AMD EPYC).", "r²SCAN+rVV10 relaxation of a slab in our DFT code, 6 runs (72 to 216 atoms): 73 to 805 s each on 16 vCPUs (AMD EPYC).", "r²SCAN+rVV10 single point of a slab in our DFT code, 3 runs (216 atoms): 257 to 315 s each on 60 vCPUs (AMD EPYC, Intel Xeon).", "r²SCAN+rVV10 single point of a slab in our DFT code, 3 runs (72 to 144 atoms): 112 to 168 s each on 16 vCPUs (AMD EPYC, Intel Xeon).", "r²SCAN+rVV10 relaxation of a slab in our DFT code (72 atoms): 281 s on 16 vCPUs (Intel Xeon).", "r²SCAN+rVV10 single point of a slab in our DFT code (72 atoms): 322 s on 16 vCPUs (AMD EPYC).", "r²SCAN+rVV10 single point of a slab in our DFT code, 3 runs (216 atoms): 205 to 423 s each on 32 vCPUs (AMD EPYC, Intel Xeon).", "r²SCAN+rVV10 single point of a slab in our DFT code, 5 runs (72 to 144 atoms): 96 to 208 s each on 16 vCPUs (AMD EPYC, Intel Xeon).", "potentials and band edges of a bulk crystal in our DFT code, in r²SCAN+rVV10 (12 atoms): 6 s on 16 vCPUs (Intel Xeon).", "r²SCAN+rVV10 relaxation of a slab in our DFT code (72 atoms): 94 s on 16 vCPUs (Intel Xeon).", "HSE06 band edges of SiO₂, at listed points and over the zone, in our DFT code (12 atoms): 13 s on 16 vCPUs (AMD EPYC)."]}